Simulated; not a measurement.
{"material": "R3m InSe(0001) on I4₁/amd ScVO₄(100)", "family": "junctions of semiconductors and insulators", "design": {"substrate": "ScVO4", "film": "InSe R3m", "fit": 1}, "method": "One abrupt interface between two stoichiometric slabs in vacuum, at 0 K, with the film strained to the substrate. Indices are on the axes of each space group's standard setting. Each crystal was relaxed beforehand in r²SCAN+rVV10 in VASP. The learned potential PET-MAD ranked its faces and endings, and with D3 chose the arrangement, and but for magnetic metals and some other magnets set the film's thinning and inner displacements and each slab's far face, which DFT holds as they are. r²SCAN+rVV10 in our DFT code (PAW, 480 eV, dipole correction) relaxed up to 6 Å on each side of the interface, and the same atoms of each slab alone, for up to three pairs of endings. The values are those of the pair with the highest work of separation less the cost of its two cuts, which is the potential's less what the bare slabs gain in DFT. Band edges are those of the unstrained bulk crystals in HSE06, plus any spin–orbit shift from r²SCAN in VASP, lined up by the atoms' potentials in each slab's middle, and followed to the interface along any field there.", "check_against_measurements": {"summary": "The valence offsets were compared with published measurements on 103 pairs, whatever face was measured, and the conduction offsets on 40, many of them derived from measured gaps. They were 0.91 and 0.93 eV off (root mean square). Half of the valence offsets were within 0.38 eV, but 19 missed by over 1 eV, and the worst by 3.9 eV. Sorted afterwards, those with a face that is said to be made neutral by a partly filled plane, or with a warning of a field, did no better than predicting no change, and those with a gap of over 6 eV were about 1.2 eV off. The work and the dipole are unchecked. About a fifth of the library was added after this comparison: most of its magnets, ordered alloys and semimetals, every crystal of over 24 atoms, and those with Pr, Nd or a noble gas.", "properties": {"valence offset": {"bar": "missed, with a mean error in a change of 0.92 eV, against a bar of 0.35 and 1.76 for predicting no change", "least_change_taken_as_resolved": "0.95 eV"}, "conduction offset": {"bar": "missed, with a mean error in a change of 0.70 eV, against a bar of 0.35 and 1.42 for predicting no change", "least_change_taken_as_resolved": "0.95 eV"}}}, "known_limit": "Our DFT code often warns that a k-mesh, which is shifted off Γ, lacks the crystal's symmetry. For 107 bulk crystals with that warning, the HSE06 gaps were within 0.1 eV of VASP's. Its effect on the slabs is untested.", "warnings": ["Nothing tests how far the two crystals would react in time, or whether this interface could be grown. Other faces, endings or oxygen contents can give very different values."], "substrate": {"formula": "ScVO4", "space_group": "I4_1/amd", "lattice_lengths_A": [6.775, 6.775, 6.118], "face": "(100)", "cells_in_the_ending": 1, "outer_planes_before_relaxing": "O₂, Sc₂V₂O₄ at 1.3 Å, O₂ at 2.6 Å", "on_the_relaxed_bare_face": "each element's outermost atom lies at a depth of 0.0 Å for O, 1.1 Å for V and 1.4 Å for Sc", "hse06_gap_eV": 4.14, "r2scan_rvv10_gap_without_spin_orbit_coupling_eV": 2.99, "spin_orbit_coupling_included": false, "bare_ionisation_energy_eV": 8.91, "bare_electron_affinity_eV": 4.78}, "film": {"formula": "InSe", "space_group": "R3m", "lattice_lengths_A": [4.022, 4.022, 25.297], "face": "(0001)", "cells_in_the_ending": 1, "outer_planes_before_relaxing": "Se, In at 1.3 Å", "on_the_relaxed_bare_face": "each element's outermost atom lies at a depth of 0.0 Å for Se and 1.3 Å for In", "note": "The lattice lengths are the unstrained crystal's, and the bare levels the strained film's.", "hse06_gap_eV": 1.12, "r2scan_rvv10_gap_without_spin_orbit_coupling_eV": 0.8, "spin_orbit_coupling_included": true, "bare_ionisation_energy_eV": 5.66, "bare_electron_affinity_eV": 4.54}, "fit": "6 cells of InSe(0001) on 2 of ScVO₄(100), with [10-10] along [010], in 82.9 Å² and 216 atoms; the film is strained by +1.4% and −2.8% in the plane and +0.5% along its normal", "values": {"valence_offset_eV": 3.34, "conduction_offset_eV": 0.32, "work_of_separation_J_per_m2": 0.25, "shortest_distance_across_A": 3.17, "interface_dipole_eV": 0.08, "alignment": "staggered (type II), with the lower conduction edge in ScVO₄ and the higher valence edge in InSe"}, "standard_errors": {}, "definitions": {"valence_offset_eV": "The film's valence edge less the substrate's.", "conduction_offset_eV": "The film's conduction edge less the substrate's.", "work_of_separation_J_per_m2": "The energy to part the interface into two relaxed slabs, with the film still strained.", "shortest_distance_across_A": "The shortest distance between an atom of the substrate and one of the film.", "interface_dipole_eV": "How far joining raises the film's levels against the substrate's, from where a common vacuum level puts them."}, "search": ["the learned potential PET-MAD, with D3's dispersion, relaxed 32 placings, and has a work of separation of 0.28 J/m² for this one", "ScVO₄ ends, before relaxing and in one cell of its face, in O₂, Sc₂V₂O₄ at 1.3 Å, O₂ at 2.6 Å", "InSe ends, before relaxing and in one cell of its face, in Se, In at 1.3 Å"], "other_endings": [], "bonding": "shortest distance across 3.17 Å (Se–O, the film's atom first); contacts within 1.17 times their covalent radii and 0.7 Å of both atoms' shortest: none", "structure": {"cell_A": [[0.0, 6.775, 0.0], [-12.235, 0.0, 0.0], [0.0, 0.0, 57.6]], "symbols": "O O Sc Sc V V O O O O O O O O Sc Sc V V O O O O O O O O Sc Sc V V O O O O O O O O Sc Sc V V O O O O O O O O Sc Sc V V O O O O O O O O Sc Sc V V O O O O O O O O Sc Sc V V O O O O O O O O Sc Sc V V O O O O O O O O Sc Sc V V O O O O O O O O Sc Sc V V O O O O O O O O Sc Sc V V O O O O O O O O Sc Sc V V O O O O O O Se In In Se Se In In Se Se In In Se Se In In Se Se In In Se Se In In Se Se In In Se Se In In Se Se In In Se Se In In Se Se In In Se Se In In Se Se In In Se Se In In Se Se In In Se Se In In Se Se In In Se Se In In Se", "substrate_atoms": 144, "positions_from_the_learned_potential_A": [[-1.22, 3.38, 6.71], [-0.3, 6.77, 6.71], [-4.65, 6.77, 8.03], [-2.99, 3.38, 8.03], [-6.14, 3.39, 7.86], [-1.5, 6.77, 7.86], [-5.0, 2.09, 7.81], [-2.65, 1.29, 7.81], [-4.99, 4.68, 7.8], [-2.64, 5.48, 7.81], [-0.45, 6.77, 9.24], [-1.07, 3.39, 9.24], [-4.16, 6.77, 10.03], [-3.48, 3.39, 10.03], [-1.51, 3.39, 11.3], [-6.13, 6.77, 11.3], [-3.06, 6.77, 11.33], [-4.59, 3.39, 11.33], [-1.97, 5.47, 11.33], [-5.68, 4.69, 11.33], [-1.97, 1.31, 11.33], [-5.67, 2.08, 11.33], [-3.5, 3.39, 12.63], [-4.15, 0.0, 12.63], [-1.09, 3.39, 13.4], [-0.44, 0.0, 13.4], [-4.59, 0.0, 14.7], [-3.06, 3.39, 14.7], [-6.12, 3.39, 14.7], [-1.53, 0.0, 14.7], [-5.02, 2.08, 14.7], [-2.62, 1.31, 14.7], [-5.02, 4.7, 14.7], [-2.62, 5.47, 14.7], [-0.44, 0.0, 16.01], [-1.09, 3.39, 16.01], [-4.15, 0.0, 16.78], [-3.5, 3.39, 16.78], [-1.53, 3.39, 18.09], [-6.12, 0.0, 18.09], [-3.06, 0.0, 18.09], [-4.59, 3.39, 18.09], [-1.97, 5.47, 18.09], [-5.68, 4.7, 18.09], [-1.97, 1.31, 18.09], [-5.68, 2.08, 18.09], [-3.5, 3.39, 19.4], [-4.15, 0.0, 19.4], [-1.09, 3.39, 20.17], [-0.44, 0.0, 20.17], [-4.55, 6.73, 21.47], [-3.09, 3.35, 21.47], [-6.14, 3.37, 21.48], [-1.51, 6.76, 21.48], [-5.1, 2.03, 21.48], [-2.65, 1.25, 21.47], [-4.99, 4.64, 21.46], [-2.55, 5.42, 21.48], [-0.37, 0.08, 22.77], [-1.16, 3.31, 22.76], [-4.02, 6.46, 23.56], [-3.62, 3.08, 23.56], [-1.8, 3.03, 24.73], [-5.85, 6.41, 24.73], [-2.98, 6.41, 24.95], [-4.66, 3.02, 24.95], [-2.07, 5.02, 25.02], [-5.86, 4.32, 25.05], [-1.79, 0.93, 25.06], [-5.58, 1.63, 25.02], [-3.46, 2.99, 26.1], [-4.19, 6.37, 26.1], [-7.34, 3.38, 6.71], [-6.42, 6.77, 6.71], [-10.77, 6.77, 8.03], [-9.11, 3.38, 8.03], [-0.02, 3.39, 7.86], [-7.62, 6.77, 7.86], [-11.11, 2.09, 7.81], [-8.76, 1.29, 7.81], [-11.11, 4.68, 7.8], [-8.76, 5.48, 7.81], [-6.57, 6.77, 9.24], [-7.19, 3.39, 9.24], [-10.28, 6.77, 10.03], [-9.6, 3.39, 10.03], [-7.62, 3.39, 11.3], [-0.02, 6.77, 11.3], [-9.18, 6.77, 11.33], [-10.7, 3.39, 11.33], [-8.09, 5.47, 11.33], [-11.79, 4.69, 11.33], [-8.09, 1.31, 11.33], [-11.79, 2.08, 11.33], [-9.61, 3.39, 12.63], [-10.27, 0.0, 12.63], [-7.21, 3.39, 13.4], [-6.55, 0.0, 13.4], [-10.71, 0.0, 14.7], [-9.18, 3.39, 14.7], [0.0, 3.39, 14.7], [-7.65, 0.0, 14.7], [-11.14, 2.08, 14.7], [-8.74, 1.31, 14.7], [-11.14, 4.7, 14.7], [-8.74, 5.47, 14.7], [-6.55, 0.0, 16.01], [-7.21, 3.39, 16.01], [-10.27, 0.0, 16.78], [-9.61, 3.39, 16.78], [-7.65, 3.39, 18.09], [0.0, 0.0, 18.09], [-9.18, 0.0, 18.09], [-10.71, 3.39, 18.09], [-8.08, 5.47, 18.09], [-11.8, 4.7, 18.09], [-8.08, 1.31, 18.09], [-11.8, 2.08, 18.09], [-9.61, 3.39, 19.4], [-10.27, 0.0, 19.4], [-7.21, 3.39, 20.17], [-6.55, 0.0, 20.17], [-10.67, 0.04, 21.47], [-9.21, 3.43, 21.47], [-0.02, 3.41, 21.48], [-7.62, 0.02, 21.48], [-11.11, 2.14, 21.47], [-8.67, 1.36, 21.48], [-11.21, 4.75, 21.48], [-8.77, 5.53, 21.47], [-6.49, 6.69, 22.77], [-7.28, 3.47, 22.76], [-10.14, 0.31, 23.56], [-9.74, 3.7, 23.56], [-7.91, 3.76, 24.72], [-11.97, 0.37, 24.73], [-9.1, 0.37, 24.95], [-10.78, 3.76, 24.95], [-7.91, 5.85, 25.06], [-11.69, 5.16, 25.02], [-8.19, 1.77, 25.01], [-11.98, 2.46, 25.05], [-9.57, 3.8, 26.1], [-10.31, 0.42, 26.1], [-6.85, 0.56, 50.89], [-4.81, 6.24, 49.6], [-4.82, 6.24, 46.82], [-8.89, 3.94, 45.53], [-4.81, 6.21, 42.41], [-6.85, 5.12, 41.13], [-6.85, 5.11, 38.34], [-4.82, 6.2, 37.05], [-6.85, 5.08, 33.93], [-4.82, 3.99, 32.64], [-2.77, 0.6, 29.84], [-6.84, 5.1, 28.56], [-10.93, 0.56, 50.89], [-8.89, 6.24, 49.6], [-8.89, 6.24, 46.82], [-0.74, 3.94, 45.53], [-8.89, 6.21, 42.41], [-10.93, 5.12, 41.13], [-10.93, 5.11, 38.34], [-8.89, 6.2, 37.05], [-10.93, 5.08, 33.93], [-8.89, 3.99, 32.64], [-6.85, 0.6, 29.88], [-10.95, 5.09, 28.62], [-8.89, 3.95, 50.89], [-6.85, 2.86, 49.6], [-6.85, 2.85, 46.82], [-10.93, 0.56, 45.53], [-6.85, 2.82, 42.41], [-8.89, 1.73, 41.13], [-8.89, 1.72, 38.34], [-6.85, 2.82, 37.05], [-8.89, 1.69, 33.93], [-6.86, 0.6, 32.66], [-4.81, 3.99, 29.84], [-8.87, 1.7, 28.62], [-2.77, 0.56, 50.89], [-0.73, 6.24, 49.6], [-0.74, 6.24, 46.82], [-4.82, 3.94, 45.53], [-0.74, 6.21, 42.41], [-2.78, 5.12, 41.13], [-2.78, 5.11, 38.34], [-0.74, 6.2, 37.05], [-2.78, 5.08, 33.93], [-0.74, 3.98, 32.66], [-10.93, 0.62, 29.84], [-2.75, 5.07, 28.61], [-0.73, 3.95, 50.89], [-10.93, 2.86, 49.6], [-10.93, 2.85, 46.82], [-2.78, 0.56, 45.53], [-10.93, 2.82, 42.41], [-0.74, 1.73, 41.13], [-0.74, 1.72, 38.34], [-10.93, 2.82, 37.05], [-0.74, 1.69, 33.93], [-10.93, 0.6, 32.64], [-8.89, 4.01, 29.84], [-0.74, 1.71, 28.56], [-4.81, 3.95, 50.89], [-2.77, 2.86, 49.6], [-2.78, 2.85, 46.82], [-6.85, 0.56, 45.53], [-2.78, 2.82, 42.41], [-4.82, 1.73, 41.13], [-4.82, 1.72, 38.34], [-2.78, 2.82, 37.05], [-4.81, 1.69, 33.93], [-2.77, 0.6, 32.64], [-0.73, 3.99, 29.88], [-4.83, 1.68, 28.61]], "relaxed_positions_A": [[-1.22, 3.38, 6.71], [-0.3, 6.77, 6.71], [-4.65, 6.77, 8.03], [-2.99, 3.38, 8.03], [-6.14, 3.39, 7.86], [-1.5, 6.77, 7.86], [-5.0, 2.09, 7.81], [-2.65, 1.29, 7.81], [-4.99, 4.68, 7.8], [-2.64, 5.48, 7.81], [-0.45, 6.77, 9.24], [-1.07, 3.39, 9.24], [-4.16, 6.77, 10.03], [-3.48, 3.39, 10.03], [-1.51, 3.39, 11.3], [-6.13, 6.77, 11.3], [-3.06, 6.77, 11.33], [-4.59, 3.39, 11.33], [-1.97, 5.47, 11.33], [-5.68, 4.69, 11.33], [-1.97, 1.31, 11.33], [-5.67, 2.08, 11.33], [-3.5, 3.39, 12.63], [-4.15, 0.0, 12.63], [-1.09, 3.39, 13.4], [-0.44, 0.0, 13.4], [-4.59, 0.0, 14.7], [-3.06, 3.39, 14.7], [-6.12, 3.39, 14.7], [-1.53, 0.0, 14.7], [-5.02, 2.08, 14.7], [-2.62, 1.31, 14.7], [-5.02, 4.7, 14.7], [-2.62, 5.47, 14.7], [-0.44, 0.0, 16.01], [-1.09, 3.39, 16.01], [-4.15, 0.0, 16.78], [-3.5, 3.39, 16.78], [-1.53, 3.39, 18.09], [-6.12, 0.0, 18.09], [-3.06, 0.0, 18.09], [-4.59, 3.39, 18.09], [-1.97, 5.47, 18.09], [-5.68, 4.7, 18.09], [-1.97, 1.31, 18.09], [-5.68, 2.08, 18.09], [-3.5, 3.39, 19.4], [-4.15, 0.0, 19.4], [-1.09, 3.39, 20.17], [-0.44, 0.0, 20.17], [-4.56, 6.73, 21.49], [-3.08, 3.34, 21.49], [-6.14, 3.37, 21.48], [-1.51, 6.76, 21.48], [-5.1, 2.02, 21.48], [-2.66, 1.25, 21.46], [-4.99, 4.64, 21.46], [-2.54, 5.41, 21.48], [-0.37, 0.08, 22.76], [-1.16, 3.31, 22.76], [-4.04, 6.48, 23.55], [-3.61, 3.08, 23.55], [-1.78, 3.03, 24.75], [-5.86, 6.42, 24.75], [-2.99, 6.42, 24.94], [-4.65, 3.03, 24.94], [-2.07, 5.03, 24.97], [-5.85, 4.33, 25.02], [-1.8, 0.94, 25.03], [-5.57, 1.64, 24.98], [-3.45, 2.99, 26.09], [-4.19, 6.37, 26.09], [-7.34, 3.38, 6.71], [-6.42, 6.77, 6.71], [-10.77, 6.77, 8.03], [-9.11, 3.38, 8.03], [-0.02, 3.39, 7.86], [-7.62, 6.77, 7.86], [-11.11, 2.09, 7.81], [-8.76, 1.29, 7.81], [-11.11, 4.68, 7.8], [-8.76, 5.48, 7.81], [-6.57, 6.77, 9.24], [-7.19, 3.39, 9.24], [-10.28, 6.77, 10.03], [-9.6, 3.39, 10.03], [-7.62, 3.39, 11.3], [-0.02, 6.77, 11.3], [-9.18, 6.77, 11.33], [-10.7, 3.39, 11.33], [-8.09, 5.47, 11.33], [-11.79, 4.69, 11.33], [-8.09, 1.31, 11.33], [-11.79, 2.08, 11.33], [-9.61, 3.39, 12.63], [-10.27, 0.0, 12.63], [-7.21, 3.39, 13.4], [-6.55, 0.0, 13.4], [-10.71, 0.0, 14.7], [-9.18, 3.39, 14.7], [0.0, 3.39, 14.7], [-7.65, 0.0, 14.7], [-11.14, 2.08, 14.7], [-8.74, 1.31, 14.7], [-11.14, 4.7, 14.7], [-8.74, 5.47, 14.7], [-6.55, 0.0, 16.01], [-7.21, 3.39, 16.01], [-10.27, 0.0, 16.78], [-9.61, 3.39, 16.78], [-7.65, 3.39, 18.09], [0.0, 0.0, 18.09], [-9.18, 0.0, 18.09], [-10.71, 3.39, 18.09], [-8.08, 5.47, 18.09], [-11.8, 4.7, 18.09], [-8.08, 1.31, 18.09], [-11.8, 2.08, 18.09], [-9.61, 3.39, 19.4], [-10.27, 0.0, 19.4], [-7.21, 3.39, 20.17], [-6.55, 0.0, 20.17], [-10.68, 0.04, 21.49], [-9.2, 3.43, 21.49], [-0.02, 3.4, 21.48], [-7.63, 0.02, 21.48], [-11.11, 2.14, 21.46], [-8.66, 1.36, 21.48], [-11.22, 4.75, 21.48], [-8.77, 5.53, 21.46], [-6.49, 6.69, 22.76], [-7.27, 3.47, 22.76], [-10.16, 0.3, 23.54], [-9.72, 3.69, 23.54], [-7.9, 3.75, 24.75], [-11.98, 0.36, 24.75], [-9.11, 0.36, 24.94], [-10.77, 3.75, 24.94], [-7.91, 5.84, 25.03], [-11.69, 5.13, 24.98], [-8.18, 1.74, 24.97], [-11.97, 2.45, 25.02], [-9.57, 3.79, 26.09], [-10.31, 0.41, 26.09], [-6.85, 0.57, 50.9], [-4.81, 6.25, 49.62], [-4.82, 6.24, 46.83], [-8.89, 3.95, 45.54], [-4.81, 6.21, 42.42], [-6.85, 5.12, 41.14], [-6.85, 5.11, 38.35], [-4.82, 6.21, 37.07], [-6.85, 5.08, 33.95], [-4.82, 4.0, 32.66], [-2.77, 0.61, 29.87], [-6.85, 5.1, 28.57], [-10.93, 0.57, 50.9], [-8.89, 6.25, 49.62], [-8.89, 6.24, 46.83], [-0.74, 3.95, 45.54], [-8.89, 6.21, 42.42], [-10.93, 5.12, 41.14], [-10.93, 5.11, 38.35], [-8.89, 6.21, 37.07], [-10.93, 5.08, 33.95], [-8.89, 4.0, 32.66], [-6.86, 0.6, 29.91], [-10.96, 5.09, 28.63], [-8.89, 3.95, 50.9], [-6.85, 2.86, 49.62], [-6.85, 2.86, 46.83], [-10.93, 0.56, 45.54], [-6.85, 2.83, 42.42], [-8.89, 1.73, 41.14], [-8.89, 1.73, 38.35], [-6.85, 2.82, 37.07], [-8.89, 1.7, 33.95], [-6.85, 0.6, 32.68], [-4.82, 3.99, 29.86], [-8.87, 1.7, 28.62], [-2.77, 0.57, 50.9], [-0.73, 6.25, 49.62], [-0.74, 6.24, 46.83], [-4.82, 3.95, 45.54], [-0.74, 6.21, 42.42], [-2.78, 5.12, 41.14], [-2.78, 5.11, 38.35], [-0.74, 6.21, 37.07], [-2.78, 5.08, 33.95], [-0.74, 3.99, 32.68], [-10.93, 0.62, 29.87], [-2.75, 5.07, 28.62], [-0.73, 3.95, 50.9], [-10.93, 2.86, 49.62], [-10.93, 2.86, 46.83], [-2.78, 0.56, 45.54], [-10.93, 2.83, 42.42], [-0.74, 1.73, 41.14], [-0.74, 1.73, 38.35], [-10.93, 2.82, 37.07], [-0.74, 1.7, 33.95], [-10.93, 0.61, 32.66], [-8.89, 4.01, 29.87], [-0.74, 1.71, 28.57], [-4.81, 3.95, 50.9], [-2.77, 2.86, 49.62], [-2.78, 2.86, 46.83], [-6.85, 0.56, 45.54], [-2.78, 2.83, 42.42], [-4.82, 1.73, 41.14], [-4.82, 1.73, 38.35], [-2.78, 2.82, 37.07], [-4.81, 1.7, 33.95], [-2.77, 0.61, 32.66], [-0.73, 3.99, 29.91], [-4.84, 1.69, 28.62]], "largest_force_eV_per_A": 0.05}, "run_times": ["structure search with the learned potential PET-MAD and D3 (216 atoms): 770 s on 16 vCPUs (AMD EPYC).", "r²SCAN+rVV10 potentials and edges of a bulk crystal in our DFT code, 2 runs (4 to 12 atoms): 7 to 8 s each on 16 vCPUs (AMD EPYC, Intel Xeon).", "HSE06 band edges of a bulk crystal in our DFT code, 2 runs (4 to 12 atoms): 10 to 13 s each on 16 vCPUs (AMD EPYC).", "r²SCAN+rVV10 relaxation of a slab in our DFT code, 3 runs (72 to 216 atoms): 110 to 2,289 s each on 16 vCPUs (AMD EPYC, Intel Xeon).", "r²SCAN+rVV10 single point of a slab in our DFT code, 3 runs (72 to 216 atoms): 160 to 423 s each on 16 vCPUs (Intel Xeon)."]}